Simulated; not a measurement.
{"series": "Adsorption of hexyne on TiN(111)", "what_changes": "how the surface is ended", "about": "These values are gathered from the members' own records, and the series may have further members that aren't given here. A pair of members is compared in the methods that have both. The methods disagree on it if two put it in opposite orders, each by more than any stated margin, and it's otherwise too close to tell if one is within that margin. Signs are counted likewise. A percentage is null where the mean size is within the margin. Agreement between methods doesn't show that they're right.", "quantities": [{"quantity": "adsorption energy, in eV", "methods_and_checks": ["Plane-wave PAW DFT, with one adsorbate in a periodic slab's cell. A learned potential proposed the poses, r²SCAN+rVV10 relaxed the best, and the other functionals took its lowest structure, which they relaxed again on metals and left as it was elsewhere, so another form may be lower in them. Each value is for the lowest structure found in which the adsorbate stays whole, counted from the clean slab and the free adsorbate, and is negative for binding. A member that reacted in every start, or in effect in its lowest structure, is missing. Reactions weren't searched for and no barrier was calculated, so a member with no remark on a lower product may be only metastable too. Members can also differ in their cell, as each one's coverage shows, and unlike surfaces in their slab's thickness and in how fully they're ended."], "members": [{"member": "TiN(111), with a full layer of NH in the places of the next N", "note": "0.7 per nm²; no bond to the surface; its class is unchecked against measurements", "r²SCAN+rVV10": -0.58, "rev-vdW-DF2": -0.5, "vdW-DF2": -0.52}, {"member": "TiN(111), with a full layer of O in the places of the next N", "note": "0.7 per nm²; C bonded to the surface's Ti at 2.35 Å, with 3 Ti–N bonds of the slab opened; its class is unchecked against measurements", "r²SCAN+rVV10": -0.77, "rev-vdW-DF2": -0.65, "vdW-DF2": -1.15}, {"member": "TiN(111), with a full layer of O in the places of the next N, and H on one O in three", "note": "0.6 per nm²; no bond to the surface; its class is unchecked against measurements", "r²SCAN+rVV10": -0.85, "rev-vdW-DF2": -0.78, "vdW-DF2": -0.75}], "agreement": {"margin": 0.05, "all methods": {"on_each_member's_sign": {"agree": 3, "disagree": 0}, "on_each_pair's_order": {"agree": 2, "disagree": 1}}, "rev-vdW-DF2 against r²SCAN+rVV10": {"on_each_member's_sign": {"agree": 3, "disagree": 0}, "on_each_pair's_order": {"agree": 3, "disagree": 0}, "mean_difference": 0.09, "mean_absolute_difference_as_percent_of_the_mean_size": 12.3, "mean_absolute_difference_in_changes_between_members_as_percent_of_their_mean_size": 18.5}, "vdW-DF2 against r²SCAN+rVV10": {"on_each_member's_sign": {"agree": 3, "disagree": 0}, "on_each_pair's_order": {"agree": 2, "disagree": 1}, "mean_difference": -0.0733, "mean_absolute_difference_as_percent_of_the_mean_size": 24.5, "mean_absolute_difference_in_changes_between_members_as_percent_of_their_mean_size": 177.8}}}]}